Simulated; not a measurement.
{"title": "Ordered monolayers of R–COOH (R = 12,12,12-trifluorododecyl) on bare GaN(10-10)", "method": "Plane-wave PAW DFT in VASP 6.6.1, at 0 K with no vibrations. rev-vdW-DF2 relaxed the structures, and r²SCAN+rVV10, optB88-vdW and BEEF-vdW are single points on those. The three vdW-DFs use VASP's recommended PAW datasets at 500 eV, and r²SCAN+rVV10 harder ones at 600 eV. The single points have real-space projectors, a dipole correction and on a metal a finer mesh of k-points than the relaxations. Smearing is Gaussian, of 0.15 eV on a metal and otherwise 0.03, and energies are extrapolated to none. At each density, rigid molecules with extended chains were packed from random starts, the learned potential PET-MAD-S with D3 relaxed and varied the best of those, and DFT relaxed the lowest few. The free molecule is the lowest of up to four conformers, with its chain extended. A second search on the potential began from the lowest arrangements of the heads and their protons that it had found with ethyl tails.", "known_errors": "This kind of calculation missed our marks against measured monolayers, each of which was compared at its measured density, or else at the one with the lowest energy per molecule. For 33 layers the change of work function was off by 0.5 to 0.6 eV (69 to 87%, by the functional), mostly too negative, which is about as poor as guessing one value. Only 8 of those were measured from a clean face, and there rev-vdW-DF2 was off by 0.4 eV (56%). The tilts of 22 were off by 23° (109%), mostly too large. The thicknesses of 13 were off by 18%, and the densities of 18 by 19%, both mostly too small. The energies are unchecked. A second, harder search of 55 random layers found a packing over 0.1 eV lower for 3 of them, by up to 0.3 eV (16%). It moved their changes of work function, which depend strongly on the packing, by about 0.14 eV (12%) on average, and by up to 1.6 eV. Finer k-points moved 16 layers' energies by at most 0.02 eV (0.3% on average). The layer is a perfect crystal with at most three molecules in its cell, on a flat face. So small a cell can space the heads unevenly, which overstates a layer's crowding. A real layer has disordered chains, domains and pinholes, and may rebuild the face, as thiolates do on Cu, Ag and Au by binding adatoms. The search started from the stated form of the head, with acidic protons free to move, so another form may be lower. No barrier to forming the layer, or to its falling apart, was calculated. The energies leave out the entropy that a gas loses on binding, and any solvent, so they don't by themselves say which density forms. ", "face": {"name": "bare GaN(10-10)", "made": "The slab was cut from the bulk crystal, with 4 bilayers and a bare, relaxed back. The lowest 2 are held. It keeps the lattice constants of r²SCAN+rVV10, and was relaxed again in each layer's own cell."}, "molecule": {"formula": "C₁₃H₂₃F₃O₂", "smiles": "OC(=O)CCCCCCCCCCCC(F)(F)F", "R": "12,12,12-trifluorododecyl"}, "equation": "R–COOH → RCOO* + H*", "notation": "* marks what is on the face, and a negative energy is downhill from the clean face and the gas. The H* is on one of the face's anions. A tilt is from the face's normal, and the thickness runs from the clean face's highest atom to each molecule's highest, both other than H, and is averaged over the cell's molecules. The change of work function is that of the vacuum level over the face, against that under the slab. It leaves out band bending.", "layers": [{"molecules_per_nm²": 4.06, "area_per_molecule_Å²": 24.7, "molecules_in_the_cell": 2, "k_points": "2×3", "energy_of_the_equation_per_molecule_eV": {"rev-vdW-DF2": -4.02, "r²SCAN+rVV10": -4.31, "optB88-vdW": -4.59, "BEEF-vdW": -3.74}, "energy_per_area_in_rev-vdW-DF2_eV_per_nm²": -16.3, "change_of_work_function_eV": {"rev-vdW-DF2": 0.21, "r²SCAN+rVV10": 0.26, "optB88-vdW": 0.23, "BEEF-vdW": 0.35}, "tilt_of_each_tail_degrees": [42, 43], "thickness_Å": 15.1, "gauche_bonds_within_the_cell's_tails": 0, "each_molecule's_bonds_to_the_face_Å": ["O–Ga 1.96, O–Ga 2.01", "O–Ga 1.90"], "packings_relaxed_with_the_potential": 479, "DFT's_other_packings_above_it_eV_per_molecule": [0.01, 0.14]}, {"molecules_per_nm²": 3.04, "area_per_molecule_Å²": 32.9, "molecules_in_the_cell": 1, "k_points": "3×3", "energy_of_the_equation_per_molecule_eV": {"rev-vdW-DF2": -4.35, "r²SCAN+rVV10": -4.67, "optB88-vdW": -4.9, "BEEF-vdW": -4.01}, "energy_per_area_in_rev-vdW-DF2_eV_per_nm²": -13.2, "change_of_work_function_eV": {"rev-vdW-DF2": -0.79, "r²SCAN+rVV10": -0.76, "optB88-vdW": -0.79, "BEEF-vdW": -0.69}, "tilt_of_each_tail_degrees": [57], "thickness_Å": 12.0, "gauche_bonds_within_the_cell's_tails": 0, "each_molecule's_bonds_to_the_face_Å": ["O–Ga 1.98, O–Ga 1.99"], "packings_relaxed_with_the_potential": 236, "DFT's_other_packings_above_it_eV_per_molecule": [0.0, 0.04]}, {"molecules_per_nm²": 2.43, "area_per_molecule_Å²": 41.1, "molecules_in_the_cell": 2, "k_points": "1×3", "energy_of_the_equation_per_molecule_eV": {"rev-vdW-DF2": -4.28, "r²SCAN+rVV10": -4.64, "optB88-vdW": -4.83, "BEEF-vdW": -3.94}, "energy_per_area_in_rev-vdW-DF2_eV_per_nm²": -10.4, "change_of_work_function_eV": {"rev-vdW-DF2": -0.55, "r²SCAN+rVV10": -0.52, "optB88-vdW": -0.54, "BEEF-vdW": -0.47}, "tilt_of_each_tail_degrees": [65, 65], "thickness_Å": 9.9, "gauche_bonds_within_the_cell's_tails": 0, "each_molecule's_bonds_to_the_face_Å": ["O–Ga 1.95, O–Ga 2.04", "O–Ga 1.97, O–Ga 2.00"], "packings_relaxed_with_the_potential": 479, "DFT's_other_packings_above_it_eV_per_molecule": [0.02, 0.11]}], "between_the_densities": {"molecules_per_nm²_with_the_lowest_energy_per_molecule": {"rev-vdW-DF2": 3.04, "r²SCAN+rVV10": 3.04, "optB88-vdW": 3.04, "BEEF-vdW": 3.04}, "one_density_is_within_0.05_eV_of_the_lowest_in_every_method": true, "energy_of_each_added_molecule_eV": {"from 2.43 to 3.04 per nm²": {"rev-vdW-DF2": -4.6, "r²SCAN+rVV10": -4.8, "optB88-vdW": -5.2, "BEEF-vdW": -4.3}, "from 3.04 to 4.06 per nm²": {"rev-vdW-DF2": -3.0, "r²SCAN+rVV10": -3.2, "optB88-vdW": -3.7, "BEEF-vdW": -2.9}}, "note": "An added molecule's energy is a small difference between two layers, which magnifies their errors several times."}, "structure_of_one_layer": {"molecules_per_nm²": 4.06, "cell_Å": [[8.376, 4.547, 0.0], [-2.469, 4.547, 0.0], [0.0, 0.0, 48.0]], "atoms_Å": ["Ga 4.11 2.42 1.25 held", "N 3.26 3.99 1.00 held", "Ga 4.36 5.29 1.80 held", "N 3.43 7.00 1.88 held", "Ga 5.57 3.05 3.78 held", "N 4.65 4.75 3.73 held", "Ga 5.75 6.06 4.62 held", "N 4.81 7.78 4.65 held", "Ga 4.51 8.34 6.52", "N 6.06 5.51 6.49", "Ga -1.25 2.28 7.45", "N -2.17 4.00 7.45", "Ga -2.55 4.52 9.34", "N -0.95 1.72 9.33", "Ga 0.15 3.05 10.18", "N -0.78 4.74 10.16", "Ga 6.90 3.93 1.25 held", "N 6.05 5.51 1.00 held", "Ga -1.23 2.26 1.80 held", "N -2.16 3.97 1.88 held", "Ga -0.01 0.02 3.78 held", "N -0.94 1.72 3.73 held", "Ga 0.16 3.03 4.62 held", "N -0.77 4.75 4.65 held", "Ga -1.09 5.31 6.52", "N 0.46 2.48 6.51", "Ga 1.56 3.79 7.42", "N 0.63 5.51 7.44", "Ga 0.32 6.07 9.27", "N 1.88 3.24 9.32", "Ga 3.00 4.57 10.15", "N 2.04 6.24 10.17", "Ga 1.32 0.90 1.25 held", "N 0.46 2.48 1.00 held", "Ga 1.56 3.78 1.80 held", "N 0.64 5.49 1.88 held", "Ga 2.78 1.54 3.78 held", "N 1.86 3.24 3.73 held", "Ga 2.95 4.55 4.62 held", "N 2.02 6.26 4.65 held", "Ga 1.72 6.83 6.51", "N 3.25 3.99 6.49", "Ga 4.35 5.31 7.39", "N 3.41 7.02 7.42", "Ga 3.18 7.61 9.30", "N 4.67 4.74 9.22", "Ga 5.67 6.13 10.16", "N 4.80 7.77 10.23", "O 3.73 4.07 11.90", "C 4.85 4.41 12.43", "O 5.62 5.33 12.01", "C 5.29 3.61 13.64", "C 4.12 3.02 14.44", "C 4.49 2.20 15.67", "C 3.21 1.72 16.37", "C 3.36 0.87 17.63", "C 1.99 0.53 18.23", "C 2.03 -0.36 19.48", "C 0.64 -0.63 20.06", "C 0.67 -1.49 21.32", "C -0.71 -1.73 21.94", "C -0.61 -2.44 23.29", "C -1.95 -2.65 23.95", "F -2.80 -3.42 23.18", "F -2.62 -1.48 24.19", "F -1.83 -3.29 25.15", "H 5.94 2.81 13.24", "H 5.95 4.25 14.26", "H 3.52 2.39 13.76", "H 3.46 3.86 14.75", "H 5.10 1.33 15.37", "H 5.11 2.79 16.37", "H 2.61 2.61 16.63", "H 2.61 1.16 15.64", "H 3.98 1.40 18.38", "H 3.91 -0.07 17.39", "H 1.37 0.04 17.45", "H 1.47 1.47 18.48", "H 2.66 0.12 20.25", "H 2.52 -1.32 19.24", "H 0.00 -1.11 19.29", "H 0.15 0.33 20.30", "H 1.32 -1.01 22.07", "H 1.15 -2.47 21.09", "H -1.33 -2.32 21.24", "H -1.22 -0.76 22.07", "H -0.00 -1.85 23.99", "H -0.14 -3.43 23.19", "O 0.88 4.59 12.62", "C 0.63 3.40 12.89", "O 0.40 2.47 11.98", "C 0.53 2.88 14.30", "C -0.94 2.68 14.73", "C -0.99 1.89 16.03", "C -2.39 1.69 16.60", "C -2.37 0.79 17.83", "C -3.75 0.50 18.43", "C -3.68 -0.41 19.65", "C -5.04 -0.74 20.25", "C -4.94 -1.61 21.50", "C -6.30 -1.86 22.16", "C -6.15 -2.56 23.52", "C -7.47 -2.79 24.20", "F -8.32 -3.58 23.44", "F -8.15 -1.62 24.44", "F -7.34 -3.42 25.40", "H 1.04 1.91 14.33", "H 1.04 3.58 14.98", "H -1.48 2.14 13.93", "H -1.43 3.67 14.84", "H -0.53 0.90 15.86", "H -0.36 2.39 16.79", "H -2.84 2.68 16.87", "H -3.06 1.26 15.83", "H -1.72 1.24 18.61", "H -1.89 -0.17 17.56", "H -4.40 0.05 17.66", "H -4.23 1.46 18.72", "H -3.04 0.05 20.42", "H -3.17 -1.36 19.37", "H -5.68 -1.24 19.49", "H -5.56 0.21 20.51", "H -4.28 -1.11 22.23", "H -4.46 -2.57 21.25", "H -6.94 -2.47 21.49", "H -6.82 -0.90 22.31", "H -5.53 -1.96 24.20", "H -5.67 -3.55 23.41", "H 1.85 6.50 11.14", "H -0.89 5.05 11.14"]}, "run_times": ["rev-vdW-DF2 relaxation of a molecule in VASP, with the learned potential PET-MAD-S choosing the steps, 2 runs (41 atoms): 472 to 849 s each on 32 vCPUs (AMD EPYC).", "single points of a molecule in VASP, in rev-vdW-DF2, optB88-vdW, BEEF-vdW (41 atoms): 527 s on 32 vCPUs (AMD EPYC).", "single points of a molecule in VASP, in r²SCAN+rVV10 (41 atoms): 388 s on 32 vCPUs (Intel Xeon).", "search over packings with the learned potential PET-MAD-S and D3, 12 runs (70 to 162 atoms): 667 to 2,431 s each on 32 vCPUs (AMD EPYC, Intel Xeon).", "rev-vdW-DF2 relaxation in VASP, with the learned potential PET-MAD-S choosing the steps, 12 runs (73 to 162 atoms): 368 to 2,618 s each on 32 vCPUs (AMD EPYC, Intel Xeon).", "rev-vdW-DF2 relaxation in VASP, with the learned potential PET-MAD-S choosing the steps, 6 runs (32 to 48 atoms): 362 to 2,014 s each on 16 vCPUs (AMD EPYC).", "single points in VASP, in rev-vdW-DF2, optB88-vdW, BEEF-vdW, 4 runs (73 to 162 atoms): 792 to 3,141 s each on 32 vCPUs (AMD EPYC, Intel Xeon).", "single points in VASP, in r²SCAN+rVV10, 6 runs (32 to 162 atoms): 1,507 to 12,130 s each on 32 vCPUs (AMD EPYC, Intel Xeon).", "single points in VASP, in rev-vdW-DF2, with spin, 3 runs (73 to 162 atoms): 404 to 2,135 s each on 32 vCPUs (AMD EPYC, Intel Xeon).", "single points in VASP, in rev-vdW-DF2, optB88-vdW, BEEF-vdW, 2 runs (32 to 48 atoms): 788 to 1,422 s each on 16 vCPUs (Intel Xeon).", "search over packings with the learned potential PET-MAD-S and D3, 6 runs (43 to 73 atoms): 148 to 633 s each on 16 vCPUs (AMD EPYC, Intel Xeon)."]}